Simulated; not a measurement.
{"formula": "Mg2Cu6As5", "space_group": "I4/mmm", "property": "plasma frequency and Fermi velocity", "method": {"name": "r²SCAN", "program": "The DFT code and BoltzTraP2 26.3.1", "known_error": "In our tests on 28 metals, its plasma frequencies missed the measured ones by 13% in the median and were mostly too high, most of all in the magnets Fe and FeSn, at 1.7 and 2.6 times the measured."}, "notes": ["BoltzTraP2 interpolated the bands from 245 irreducible k-points. The sums over the Fermi surface are at 300 K, without spin–orbit coupling. The plasma frequency is Drude's, unscreened. All electrons are taken to have one mean free path λ, which isn't calculated. Correlations that make electrons heavier are left out."], "values": {"plasma_frequency_eV": 4.95, "rms_fermi_velocity_1e5_m_per_s": 7.24, "resistivity_times_mean_free_path_1e-16_ohm_m2": 15.0, "lowest_plasma_frequency_eV": 4.77, "highest_plasma_frequency_eV": 5.03, "resistivity_times_mean_free_path_along_best_axis_1e-16_ohm_m2": 14.2, "resistivity_times_mean_free_path_along_worst_axis_1e-16_ohm_m2": 17.0}, "structure": {"cell": {"a": 3.823, "c": 29.284}, "sites": [["Mg", "4e", 0, 0, 0.152], ["Cu", "4d", 0, 0.5, 0.25], ["Cu", "8g", 0, 0.5, 0.0532], ["As", "2a", 0, 0, 0], ["As", "4e", 0, 0, 0.3022], ["As", "4e", 0, 0, 0.3952]], "relaxed_in": "r²SCAN", "starting_structure": "a guess, made by putting other elements into a structure that a learned potential had relaxed, and scaling its cell"}, "ground_state": {"method": "r²SCAN", "program": "dft", "energy_above_hull_meV_per_atom": 160, "magnetic_order": "none"}, "notes_on_the_results": {"notes": ["The plasma frequency is 5.03 eV in the ab plane and 4.77 along c, with a root mean square of 4.95. On their own k-mesh, these sums have 0.29 states per eV and atom at the Fermi level.", "The resistivity times λ is 14.2 × 10⁻¹⁶ Ω m² in the ab plane and 17.0 along c, with a harmonic mean of 15.0."]}, "run_times": {"this_property": ["r²SCAN single point with band energies (13 atoms, 200 k-points, bands at 45 k-points): 30 s on 4 vCPUs (Intel Xeon).", "r²SCAN single point with band energies, 4 runs (13 atoms, 200 k-points): from 10 s (bands at 245 k-points) to 43 s (bands at 320 k-points) on 16 vCPUs, summing to 1.9 min.", "BoltzTraP2, band interpolation and Boltzmann transport, 3 runs (13 atoms): from 7 s (7 bands, 45 irreducible k-points) to 11 s (8 bands, 245 irreducible k-points) on 4 vCPUs (AMD EPYC), summing to 26 s.", "Together these used 34 vCPU-minutes."]}}